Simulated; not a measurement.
{"series": "Adsorption of the compounds SiX4 on Si(111), with one H on each top Si atom, beyond DFT", "what_changes": "the ligands", "about": "These values are gathered from the members' own records, and the series may have further members that aren't given here. A pair of members is compared in the methods that have both. The methods disagree on it if two put it in opposite orders, each by more than any stated margin, and it's otherwise too close to tell if one is within that margin. Signs are counted likewise. A percentage is null where the mean size is within the margin. Agreement between methods doesn't show that they're right.", "quantities": [{"quantity": "adsorption energy, in eV", "methods_and_checks": ["Plane-wave PAW DFT, with one adsorbate in a periodic slab's cell. A learned potential proposed the poses, r²SCAN+rVV10 relaxed the best, and the other functionals took its lowest structure, which they relaxed again on metals and left as it was elsewhere, so another form may be lower in them. Each value is for the lowest structure found in which the adsorbate stays whole, counted from the clean slab and the free adsorbate, and is negative for binding. A member that reacted in every start, or in effect in its lowest structure, is missing. Reactions weren't searched for and no barrier was calculated, so a member with no remark on a lower product may be only metastable too. Members can also differ in their cell, as each one's coverage shows, and unlike surfaces in their slab's thickness and in how fully they're ended. The methods beyond DFT are single points on r²SCAN+rVV10's structures. The RPA takes the whole slab and PBEsol's orbitals, and rSE adds renormalised single excitations. A CCSD(T)-corrected value is RPA+rSE's on the slab, or failing that r²SCAN+rVV10's, plus CCSD(T)'s difference from it on a capped cluster."], "members": [{"member": "SiH4", "note": "0.9 per nm²; no bond to the surface; in r²SCAN+rVV10 its class is unchecked against measurements; in CCSD(T) its class is unchecked against measurements", "CCSD(T)-corrected": -0.14, "RPA+rSE": -0.13, "RPA": -0.1, "r²SCAN+rVV10": -0.12, "rev-vdW-DF2": -0.14, "RPBE-D3": -0.14, "HSE06-D3": -0.21, "ωB97M-V": -0.17}, {"member": "SiCl4", "note": "0.9 per nm²; no bond to the surface; in r²SCAN+rVV10 its class is unchecked against measurements; in CCSD(T) its class is unchecked against measurements", "CCSD(T)-corrected": -0.28, "RPA+rSE": -0.27, "RPA": -0.23, "r²SCAN+rVV10": -0.26, "rev-vdW-DF2": -0.28, "RPBE-D3": -0.29, "HSE06-D3": -0.41, "ωB97M-V": -0.34}], "agreement": {"margin": 0.05, "all methods": {"on_each_member's_sign": {"agree": 2, "disagree": 0}, "on_each_pair's_order": {"agree": 1, "disagree": 0}}, "RPA+rSE against CCSD(T)-corrected": {"on_each_member's_sign": {"agree": 2, "disagree": 0}, "on_each_pair's_order": {"agree": 1, "disagree": 0}, "mean_difference": 0.01, "mean_absolute_difference_as_percent_of_the_mean_size": 4.8, "mean_absolute_difference_in_changes_between_members_as_percent_of_their_mean_size": 0.0}, "RPA against CCSD(T)-corrected": {"on_each_member's_sign": {"agree": 2, "disagree": 0}, "on_each_pair's_order": {"agree": 1, "disagree": 0}, "mean_difference": 0.045, "mean_absolute_difference_as_percent_of_the_mean_size": 21.4, "mean_absolute_difference_in_changes_between_members_as_percent_of_their_mean_size": 7.1}, "r²SCAN+rVV10 against CCSD(T)-corrected": {"on_each_member's_sign": {"agree": 2, "disagree": 0}, "on_each_pair's_order": {"agree": 1, "disagree": 0}, "mean_difference": 0.02, "mean_absolute_difference_as_percent_of_the_mean_size": 9.5, "mean_absolute_difference_in_changes_between_members_as_percent_of_their_mean_size": 0.0}, "rev-vdW-DF2 against CCSD(T)-corrected": {"on_each_member's_sign": {"agree": 2, "disagree": 0}, "on_each_pair's_order": {"agree": 1, "disagree": 0}, "mean_difference": 0.0, "mean_absolute_difference_as_percent_of_the_mean_size": 0.0, "mean_absolute_difference_in_changes_between_members_as_percent_of_their_mean_size": 0.0}, "RPBE-D3 against CCSD(T)-corrected": {"on_each_member's_sign": {"agree": 2, "disagree": 0}, "on_each_pair's_order": {"agree": 1, "disagree": 0}, "mean_difference": -0.005, "mean_absolute_difference_as_percent_of_the_mean_size": 2.4, "mean_absolute_difference_in_changes_between_members_as_percent_of_their_mean_size": 7.1}, "HSE06-D3 against CCSD(T)-corrected": {"on_each_member's_sign": {"agree": 2, "disagree": 0}, "on_each_pair's_order": {"agree": 1, "disagree": 0}, "mean_difference": -0.1, "mean_absolute_difference_as_percent_of_the_mean_size": 47.6, "mean_absolute_difference_in_changes_between_members_as_percent_of_their_mean_size": 42.9}, "ωB97M-V against CCSD(T)-corrected": {"on_each_member's_sign": {"agree": 2, "disagree": 0}, "on_each_pair's_order": {"agree": 1, "disagree": 0}, "mean_difference": -0.045, "mean_absolute_difference_as_percent_of_the_mean_size": 21.4, "mean_absolute_difference_in_changes_between_members_as_percent_of_their_mean_size": 21.4}}}]}